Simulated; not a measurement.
{"formula": "AgBS2", "space_group": "R3c", "property": "surface energy and band edges", "of": {"face": "(0 1 -1 2)", "terminations": ["Ag0.5S (out of AgS), with Ag at 0.23 Å beneath it as cut", "0.5 Ag (out of AgS), with Ag at 1.56 Å beneath it as cut"]}, "method": {"name": "r²SCAN on a slab", "program": "dft"}, "notes": ["The cut shares one plane's atoms unevenly between the two sides, and a face that ends in a whole plane can have very different values.", "The cut breaks 4.9 Ag–S (2.51 to 2.55 Å) bonds per nm², besides 2.8 Ag–S (3.17 to 3.30 Å) contacts, for the two new faces together.", "The slab's two sides differ, so its energy and stress are their means, and any pair of numbers is in the order of the terminations.", "The slab is bare and stoichiometric. A learned potential (PET-OMat) chose its cut.", "The remaining notes are on the crystal's structure and ground state.", "r²SCAN puts Cu's and Ag's filled d levels too high, so such a compound's gap is typically 0.6 to 1.1 eV too narrow, and can close."], "caution": "Some of these results are doubtful; see the notes after them.", "values": {"mean_surface_energy_J_per_m2": null, "ionisation_energy_eV": null, "electron_affinity_eV": null}, "structure": {"cell": {"a": 15.517, "c": 7.322}, "sites": [["Ag", "18b", 0.0131, 0.4686, 0], ["B", "18b", 0.021, 0.1208, 0.6265], ["S", "18b", 0.0429, 0.2461, 0.6417], ["S", "18b", 0.131, 0.0229, 0.1217]], "relaxed_in": "r²SCAN", "starting_structure": "a guess, made by putting other elements into another crystal's structure, and relaxing or resizing it with learned potentials", "slab": {"atoms": 120, "thickness_A": 17.7, "surface_cell": {"a": 9.29, "b": 15.52, "gamma": 90.0}}}, "ground_state": {"method": "r²SCAN", "program": "dft", "energy_above_hull_meV_per_atom": 0, "magnetic_order": "none"}, "notes_on_the_results": {"notes": ["As cut, the slab has an electric field inside, from a polar cut or from charge that passes between its sides, and it wasn't relaxed. Another termination of this face needn't have one. Such a field tilts a slab's levels, and makes its energy depend on its thickness. So its figures are unreliable, and none is given as a value.", "The remaining notes are on the crystal's structure and ground state.", "Only estimates put some other structures of this formula higher, so one may still be lower. They rest partly on stored DFT results in the DFT code's r²SCAN+rVV10, shifted by a fit to the scale of the DFT code's r²SCAN, and partly on a structure that a learned potential relaxed, and DFT didn't."], "on_the_method": {"known_error": "None applies, since it gives no value."}}, "run_times": {"this_property": ["The learned potential PET-OMat, first guess at the structure, which DFT may not use (24 atoms): 12 s on 4 vCPUs (Intel Xeon).", "The learned potential PET-OMat, screening and relaxations of candidate slabs, 5 runs (at most 128 atoms): from 1.8 min (1 face) to 5.5 min (13 faces) on 16 vCPUs (AMD EPYC), summing to 15 min.", "r²SCAN single point, 13 runs: from 13 s (24 atoms, 42 k-points) to 5.0 min (120 atoms, 24 k-points, cell with vacuum) on 16 vCPUs (AMD EPYC), summing to 18 min.", "r²SCAN single point, 4 runs: from 19 s (24 atoms, 40 k-points) to 33 s (24 atoms, 36 k-points) on 4 vCPUs (AMD EPYC), summing to 1.8 min.", "r²SCAN relaxation in a fixed cell, 2 runs (6 k-points, cell with vacuum): 39 s (48 atoms, 8 steps) and 47 s (72 atoms, 6 steps) on 16 vCPUs (AMD EPYC).", "r²SCAN single point with band energies (72 atoms, 9 k-points, bands at 17 k-points, cell with vacuum): 79 s on 16 vCPUs (AMD EPYC).", "r²SCAN single point with band energies, 2 runs (24 atoms, bands at 1 k-point): 14 s (3×3×3 k-mesh) and 16 s (28 k-points) on 4 vCPUs (AMD EPYC).", "HSE06 single point with band energies (24 atoms, 28 k-points, bands at 2 k-points): 63 s on 16 vCPUs (AMD EPYC).", "HSE06 single point (48 atoms, 4 k-points, cell with vacuum): 63 s on 16 vCPUs (AMD EPYC).", "Together these used 10 vCPU-hours.", "These runs were for 6 cuts of its faces together."]}}